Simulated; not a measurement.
{"series": "The ideal strength of bcc crystals in uniaxial strain normal to (1 1 0)", "what_changes": "the crystal", "about": "These values are gathered from the members' own records, and the series may have further members that aren't given here. A pair of members is compared in the methods that have both. The methods disagree on it if two put it in opposite orders, each by more than any stated margin, and it's otherwise too close to tell if one is within that margin. Signs are counted likewise. A percentage is null where the mean size is within the margin. Agreement between methods doesn't show that they're right.", "quantities": [{"quantity": "the peak stress, in GPa", "methods_and_checks": ["The ideal strength is the first peak of the true stress against the engineering strain, along a path that keeps the cell's periodicity and the symmetry that the load leaves. It is an upper bound for a crystal with no defects, and real ones usually fail far below it. Each functional followed its own path in VASP 6.6.1 (a patched build). Values of this sort haven't been checked against measurements."], "members": [{"member": "bcc Mo", "note": "In r²SCAN the path becomes unstable at about 20.9% strain and 43.9 GPa, which is 95% of its highest stress, by a soft phonon at q = (1, 0, 0). Beyond that the crystal would leave this path. It may fail there, or turn into a less symmetric form that carries more, which wasn't followed.", "r2SCAN": 46.2, "PBEsol": 46.8, "RPBE": 41.1}, {"member": "bcc Ta", "note": "In r²SCAN the path becomes unstable at about 8.1% strain and 18.9 GPa, which is 52% of its highest stress, by a soft phonon at q = (0.25, -0.25, 0.25). Beyond that the crystal would leave this path. It may fail there, or turn into a less symmetric form that carries more, which wasn't followed.", "r2SCAN": 36.4, "PBEsol": 36.7, "RPBE": 32.6}, {"member": "bcc W", "note": "In r²SCAN the path becomes unstable at about 21.5% strain and 54.1 GPa, which is 96% of its highest stress, by a soft phonon at q = (1, 0, 0). Beyond that the crystal would leave this path. It may fail there, or turn into a less symmetric form that carries more, which wasn't followed.", "r2SCAN": 56.1, "PBEsol": 55.6, "RPBE": 50.0}], "agreement": {"margin": 0.2, "all methods": {"on_each_member's_sign": {"agree": 3, "disagree": 0}, "on_each_pair's_order": {"agree": 3, "disagree": 0}}, "PBEsol against r2SCAN": {"on_each_member's_sign": {"agree": 3, "disagree": 0}, "on_each_pair's_order": {"agree": 3, "disagree": 0}, "mean_difference": 0.133, "mean_absolute_difference_as_percent_of_the_mean_size": 1.0, "mean_absolute_difference_in_changes_between_members_as_percent_of_their_mean_size": 5.6}, "RPBE against r2SCAN": {"on_each_member's_sign": {"agree": 3, "disagree": 0}, "on_each_pair's_order": {"agree": 3, "disagree": 0}, "mean_difference": -5.0, "mean_absolute_difference_as_percent_of_the_mean_size": 10.8, "mean_absolute_difference_in_changes_between_members_as_percent_of_their_mean_size": 11.7}}}, {"quantity": "the strain at the peak, in per cent", "methods_and_checks": ["The ideal strength is the first peak of the true stress against the engineering strain, along a path that keeps the cell's periodicity and the symmetry that the load leaves. It is an upper bound for a crystal with no defects, and real ones usually fail far below it. Each functional followed its own path in VASP 6.6.1 (a patched build). Values of this sort haven't been checked against measurements."], "members": [{"member": "bcc Mo", "note": "In r²SCAN the path becomes unstable at about 20.9% strain and 43.9 GPa, which is 95% of its highest stress, by a soft phonon at q = (1, 0, 0). Beyond that the crystal would leave this path. It may fail there, or turn into a less symmetric form that carries more, which wasn't followed.", "r2SCAN": 27.0, "PBEsol": 27.0, "RPBE": 27.0}, {"member": "bcc Ta", "note": "In r²SCAN the path becomes unstable at about 8.1% strain and 18.9 GPa, which is 52% of its highest stress, by a soft phonon at q = (0.25, -0.25, 0.25). Beyond that the crystal would leave this path. It may fail there, or turn into a less symmetric form that carries more, which wasn't followed.", "r2SCAN": 33.0, "PBEsol": 33.0, "RPBE": 33.0}, {"member": "bcc W", "note": "In r²SCAN the path becomes unstable at about 21.5% strain and 54.1 GPa, which is 96% of its highest stress, by a soft phonon at q = (1, 0, 0). Beyond that the crystal would leave this path. It may fail there, or turn into a less symmetric form that carries more, which wasn't followed.", "r2SCAN": 27.0, "PBEsol": 27.0, "RPBE": 27.0}], "agreement": {"margin": 2.0, "all methods": {"on_each_member's_sign": {"agree": 3, "disagree": 0}, "on_each_pair's_order": {"agree": 2, "disagree": 0, "too_close_to_tell": 1}}, "PBEsol against r2SCAN": {"on_each_member's_sign": {"agree": 3, "disagree": 0}, "on_each_pair's_order": {"agree": 2, "disagree": 0, "too_close_to_tell": 1}, "mean_difference": 0.0, "mean_absolute_difference_as_percent_of_the_mean_size": 0.0, "mean_absolute_difference_in_changes_between_members_as_percent_of_their_mean_size": 0.0}, "RPBE against r2SCAN": {"on_each_member's_sign": {"agree": 3, "disagree": 0}, "on_each_pair's_order": {"agree": 2, "disagree": 0, "too_close_to_tell": 1}, "mean_difference": 0.0, "mean_absolute_difference_as_percent_of_the_mean_size": 0.0, "mean_absolute_difference_in_changes_between_members_as_percent_of_their_mean_size": 0.0}}}]}